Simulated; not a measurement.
{"material": "perovskite PbTiO₃, stress-free", "wanted": "its energy against competing phases", "series": ["perovskite ATiO₃, stress-free: A changes", "perovskite PbMO₃, stress-free: M changes"], "method": "Plane-wave PAW DFT in VASP 6.6.1 (a patched build, r10 and r13), at 0 K and without spin, in a neutral periodic cell, Pb₄Ti₄O₁₂. It has a cutoff of 600 eV, mostly the GW potentials, a correction for Pulay stress, and 16 k-points, moved a quarter of a step off Γ. The learned potential PET-MAD searched for distortions from 34 shaken starts, and PBEsol relaxed its lowest minimum. Each functional relaxed the atoms and the lattice itself, and went on downhill wherever a vibration at Γ was unstable, alone or with a strain, whose stiffness was taken from the learned potential. So only distortions with this cell's period were tried. Each other phase has its own search and relaxations, in a cell and on a k-mesh of its own. The ilmenite-type, 4H hexagonal and defect-pyrochlore cells had no test of their vibrations in DFT. Since the functionals then had different forms of the 4H hexagonal cell, PBEsol relaxed another functional's form too. That gave no minimum of this phase over 0.5 meV per formula unit below the one that each functional already had, which may be such a form itself. HSE06's energies are for the r²SCAN+rVV10 structures, as PBEsol's on a fine k-mesh plus the hybrid's change from it on a coarse one.", "definitions": "A formula unit is that of the undoped host, PbTiO₃, with its share of any added or missing atoms. Energies have no zero-point or thermal part, and no surfaces. A cell's framework is the bonds of the cations on Ti's sites, up to 1.3 times each one's mean length. The cell counts as its phase while it keeps most of the ideal framework's bonds, gains few others, and keeps roughly its shape, so it may be tilted, distorted, or rebuilt around a dopant. Coordinations are Hoppe's effective ones.", "known_errors": ["These energies have no check against measurements for such oxides.", "In four cases, finer k-meshes moved these energies by up to 1.5 meV per formula unit (6% of that difference), and HSE06's by up to 4 meV (1% of that one).", "The learned potential slightly favours polar forms. Of the first 135 cells that were searched again from another seed, two ended lower, by 1 and 4 meV per formula unit. "], "doubts": ["Some of these results are doubtful; see the notes after them."], "the 4H hexagonal phase's energy over the perovskite one's, in meV per formula unit": {"r²SCAN+rVV10": 328.8, "PBEsol": 261.1, "LDA": 340.0, "HSE06": 234.1, "methods_agree_on_the_sign": "yes"}, "the defect-pyrochlore phase's energy over the perovskite one's, in meV per formula unit": {"r²SCAN+rVV10": 521.7, "PBEsol": 442.9, "LDA": 521.0, "HSE06": 325.4, "methods_agree_on_the_sign": "yes"}, "each_phase_in_r²SCAN+rVV10": {"perovskite": {"space_group": "P4mm", "a_b_c_A": [3.875, 3.875, 4.217], "volume_per_formula_unit_A3": 63.33, "mean_bond_A_and_coordination": {"Pb": [2.623, 7.9], "Ti": [1.91, 4.7]}, "framework's_bonds": {"ideal": 24, "lost": 0, "new": 0}, "largest_shift_from_an_ideal_site_A": 0.51, "HSE06_gap_eV": 2.97}, "ilmenite-type": {"no_value": "In the search with the learned potential it turned into another structure from every start, so DFT didn't relax it."}, "4H hexagonal": {"space_group": "Cmc2_1", "a_b_c_A": [5.532, 5.807, 9.62], "volume_per_formula_unit_A3": 67.93, "mean_bond_A_and_coordination": {"Pb": [2.558, 6.1], "Ti": [1.905, 4.8]}, "framework's_bonds": {"ideal": 24, "lost": 2, "new": 0}, "largest_shift_from_an_ideal_site_A": 0.86, "HSE06_gap_eV": 3.67}, "defect-pyrochlore": {"space_group": "Cc", "a_b_c_A": [9.508, 10.912, 11.275], "volume_per_formula_unit_A3": 73.02, "mean_bond_A_and_coordination": {"Pb": [2.4, 4.5], "Ti": [1.913, 4.9]}, "framework's_bonds": {"ideal": 24, "lost": 2, "new": 0}, "largest_shift_from_an_ideal_site_A": 1.79, "HSE06_gap_eV": 3.59}}, "notes_on_the_results": {"doubts": ["The functionals end in different forms of the perovskite cell, whose framework's bonds number 24 in r²SCAN+rVV10, 20 in PBEsol and 24 in the LDA.", "The 4H hexagonal cell ends in another form in PBEsol than in r²SCAN+rVV10 and the LDA, so their values are for different structures, in which some distances differ by about 0.7 Å or more, even at one volume.", "The functionals end in different forms of the 4H hexagonal cell, whose framework's bonds number 22 in r²SCAN+rVV10, 20 in PBEsol and 22 in the LDA."]}, "run_times": ["a search with the learned potential PET-MAD, 4 runs (10 to 20 atoms): 41 to 115 s each on 16 vCPUs (AMD EPYC).", "PBEsol relaxation in VASP, 9 runs (20 atoms): 95 to 377 s each on 16 vCPUs (AMD EPYC, Intel Xeon).", "PBEsol forces on displaced atoms in VASP (20 atoms): 895 s on 16 vCPUs (AMD EPYC).", "r²SCAN+rVV10 relaxation in VASP, 3 runs (20 atoms): 395 to 1,140 s each on 16 vCPUs (AMD EPYC).", "PBEsol permittivity and Born charges by perturbation theory in VASP, 2 runs (20 atoms): 817 to 1,710 s each on 16 vCPUs (AMD EPYC).", "r²SCAN+rVV10 forces on displaced atoms in VASP, 2 runs (20 atoms): 616 to 724 s each on 16 vCPUs (AMD EPYC, Intel Xeon).", "LDA relaxation in VASP, 3 runs (20 atoms): 126 to 854 s each on 16 vCPUs (AMD EPYC).", "LDA forces on displaced atoms in VASP (20 atoms): 1,448 s on 16 vCPUs (AMD EPYC).", "r²SCAN+rVV10 relaxation under constant forces in VASP (20 atoms): 806 s on 16 vCPUs (Intel Xeon).", "r²SCAN+rVV10 levels on a fine mesh in VASP (20 atoms): 391 s on 16 vCPUs (AMD EPYC).", "PBEsol relaxation under constant forces in VASP (20 atoms): 224 s on 16 vCPUs (AMD EPYC).", "PBEsol levels on a fine mesh in VASP, 4 runs (20 atoms): 129 to 256 s each on 16 vCPUs (AMD EPYC, Intel Xeon).", "LDA permittivity and Born charges by perturbation theory in VASP (20 atoms): 827 s on 16 vCPUs (AMD EPYC).", "LDA relaxation under constant forces in VASP (20 atoms): 219 s on 16 vCPUs (Intel Xeon).", "LDA levels on a fine mesh in VASP (20 atoms): 253 s on 16 vCPUs (AMD EPYC).", "HSE06 single point in VASP, 3 runs (20 atoms): 578 to 927 s each on 32 vCPUs (AMD EPYC, Intel Xeon).", "dielectric-dependent hybrid single point in VASP (20 atoms): 513 s on 32 vCPUs (AMD EPYC).", "r²SCAN+rVV10 permittivity and Born charges in finite fields in VASP (20 atoms): 2,392 s on 32 vCPUs (Intel Xeon).", "PBEsol levels corrected by G₀W₀ in VASP (5 atoms): 1,114 s on 32 vCPUs (AMD EPYC)."]}